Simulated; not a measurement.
{"solid": "HfBr3", "about": "A crystal that was calculated as a possible film or rival in conductors' atomic layer deposition. It may be unstable, or no solid at these temperatures. It was relaxed from 2 structures of databases, of which the lowest goes on, with no shaking. At least one start is another compound's, with an element replaced. No other forms were searched, so this needn't be the lowest or the usual one.", "method": "Plane-wave PAW DFT, with no Hubbard U or spin–orbit coupling. rev-vdW-DF2 made the structures, and the other functionals are single points on those. Each energy had a search for lower electronic states, and is extrapolated to no smearing. optB88-vdW is close kin to rev-vdW-DF2, so their agreement shows little, and RPBE has no dispersion, which leaves layered and molecular crystals strained or unbound. Every functional's thermal terms come from rev-vdW-DF2's harmonic phonons (by phonopy), at a fixed volume, with no electronic, magnetic or configurational entropy. Melting, sublimation and other changes of phase are ignored.", "lab_check": "This sort of solid hasn't been checked against measurements here.", "formation_in_eV_an_atom": {"from": "solid Hf and Br₂ as an ideal gas at 1 bar", "static_energy": {"rev-vdW-DF2": -1.548, "r²SCAN+rVV10": -1.715, "optB88-vdW": -1.624, "RPBE": -1.282}, "agreement_on_that": "The methods agree on the sign, and range over 0.43 eV an atom, or 28% of their mean.", "enthalpy_at_298_K": {"rev-vdW-DF2": -1.533, "r²SCAN+rVV10": -1.701, "optB88-vdW": -1.609, "RPBE": -1.267}, "free_energy_at_200_°C": {"rev-vdW-DF2": -1.249, "r²SCAN+rVV10": -1.417, "optB88-vdW": -1.325, "RPBE": -0.983}, "free_energy_at_300_°C": {"rev-vdW-DF2": -1.191, "r²SCAN+rVV10": -1.359, "optB88-vdW": -1.267, "RPBE": -0.925}, "free_energy_at_400_°C": {"rev-vdW-DF2": -1.135, "r²SCAN+rVV10": -1.302, "optB88-vdW": -1.21, "RPBE": -0.868}}, "in_rev-vdW-DF2": {"space_group": "P6_3/mcm (193)", "volume_in_Å³_an_atom": 30.36, "shortest_distances_in_Å": {"Br–Hf": 2.679, "Hf–Hf": 3.052}, "structure": {"cell": {"a_Å": 6.778, "b_Å": 6.778, "c_Å": 6.104, "alpha": 90.0, "beta": 90.0, "gamma": 120.0}, "fractional_positions": "Hf 0.0000 0.0000 0.5000; Hf 0.0000 0.0000 0.0000; Br 0.6752 0.0000 0.7500; Br 0.6752 0.6752 0.2500; Br 0.3248 0.0000 0.2500; Br 0.3248 0.3248 0.7500; Br 0.0000 0.6752 0.7500; Br 0.0000 0.3248 0.2500"}, "other_forms": [{"space_group": "P-1 (2)", "higher_by_eV_an_atom": 0.029}], "phonons": {"atoms_in_the_supercell": 24, "highest_in_cm⁻¹_with_no_LO–TO_splitting": 220, "zero_point_energy_in_eV_an_atom": 0.021, "entropy_at_298_K_in_J/K_a_mole_of_formula_units": 179.5}}, "moments_in_μB": {"r²SCAN+rVV10": {"largest_on_an_atom": 0.12, "net_a_formula_unit": 0.15}}, "doubts": ["Only collinear magnetic orders that fit this cell were searched. Without a U these functionals describe such a salt's open d shells poorly.", "Some of these results are doubtful; see the notes after them."], "notes_on_the_results": {"doubts": ["0.8% of its modes are imaginary, down to 33i cm⁻¹, so either this structure would distort or the supercell or its k-mesh is too small. They count as 50 cm⁻¹, which makes its entropy doubtful."]}, "run_times": ["rev-vdW-DF2 relaxation of a crystal, 2 runs (8 atoms): 9 to 41 s each on 16 vCPUs (AMD EPYC, Intel Xeon).", "rev-vdW-DF2 single point, with a search for lower electronic states, 2 runs (8 atoms): 11 to 28 s each on 16 vCPUs (AMD EPYC, Intel Xeon).", "r²SCAN+rVV10 single point, with a search for lower electronic states (8 atoms): 23 s on 16 vCPUs (AMD EPYC).", "optB88-vdW single point, with a search for lower electronic states (8 atoms): 41 s on 16 vCPUs (Intel Xeon).", "RPBE single point, with a search for lower electronic states (8 atoms): 8 s on 16 vCPUs (AMD EPYC).", "rev-vdW-DF2 forces for phonopy's finite displacements, in the DFT code (24 atoms): 33 s on 16 vCPUs (Intel Xeon)."]}